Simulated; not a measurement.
{"formula": "BaNb3Te3", "space_group": "P2_1/m", "property": "magnetic ground state among collinear orders", "method": {"name": "r²SCAN+rVV10", "program": "dft", "known_error": "On metals with no moment on V to Ni or in an f shell in our tests, it told rightly whether a magnet has a net moment or is an antiferromagnet in 4 of 7, gave moments to 7 of 18 that have no magnetic order, and made weak magnets' moments several times too large. Its competing phases and elements may have used any of our builds. Put on one zero, their energies agreed within 0.13 meV per atom in nine of ten, but about one magnetic run in fifty ended in another state."}, "notes": ["The moments are spins alone, and a site's is that within a sphere whose radius is about 0.4 of its atom's shortest bond.", "A label such as Nb1 counts that element's sites, in the structure's order.", "The values with spin–orbit coupling rest on a further run, with no atom moved and the spins started along c. All the others leave it out."], "caution": "Some of these results are doubtful; see the notes after them.", "structure": {"cell": {"a": 9.57, "b": 4.79, "c": 9.671, "beta": 119.37}, "sites": [["Ba", "2e", 0.1667, 0.25, 0.323], ["Nb", "2e", 0.3788, 0.25, 0.0294], ["Nb", "2e", 0.4587, 0.25, 0.8008], ["Nb", "2e", 0.6968, 0.25, 0.1611], ["Te", "2e", 0.1171, 0.25, 0.6907], ["Te", "2e", 0.5756, 0.25, 0.3843], ["Te", "2e", 0.8043, 0.25, 0.9293]], "relaxed_in": "r²SCAN+rVV10", "starting_structure": "a guess, made by putting other elements into another crystal's structure, and relaxing or resizing it with learned potentials"}, "values": {"magnetic_order": "antiferromagnetic", "kind_of_order_is_decided_in_this_method": false, "net_moment_μB_per_formula_unit": 0.0, "site_moments_μB": {"Nb1": [0.04, -0.04], "Nb2": [0.27, -0.27], "Nb3": [0.19, -0.19]}, "with_spin_orbit": {"sizes_of_spin_moments_μB": {"Nb": {"from": 0.04, "to": 0.29}}}, "without_it_on_the_same_k_points": {"sizes_of_spin_moments_μB": {"Nb": {"from": 0.04, "to": 0.3}}}, "list_of_orders": [{"order": "the ground state's order (spins opposed in none of the Nb2–Nb3 pairs at 2.94 Å, none of the Nb2–Nb2 pairs at 6.69 Å, all of the Nb3–Nb3 pairs at 6.71 Å and all of the Nb2–Nb3 pairs at 6.87 Å)", "energy_meV_per_magnetic_atom": -2.4}, {"order": "spins opposed in none of the Nb2–Nb3 pairs at 2.94 Å, all of the Nb2–Nb2 pairs at 6.69 Å, all of the Nb3–Nb3 pairs at 6.71 Å and all of the Nb2–Nb3 pairs at 6.87 Å", "energy_meV_per_magnetic_atom": -0.4}, {"order": "spins opposed in none of the Nb2–Nb3 pairs at 2.94 Å, all of the Nb2–Nb2 pairs at 6.69 Å, none of the Nb3–Nb3 pairs at 6.71 Å and none of the Nb2–Nb3 pairs at 6.87 Å", "energy_meV_per_magnetic_atom": -0.4}, {"order": "parallel spins", "energy_meV_per_magnetic_atom": 0}, {"order": "spins opposed in all of the Nb2–Nb3 pairs at 2.94 Å, all of the Nb2–Nb2 pairs at 6.69 Å, all of the Nb3–Nb3 pairs at 6.71 Å and none of the Nb2–Nb3 pairs at 6.87 Å", "energy_meV_per_magnetic_atom": 0.3}]}, "ground_state": {"method": "r²SCAN+rVV10", "program": "dft", "energy_above_hull_meV_per_atom": 0}, "notes_on_the_results": {"notes": ["By their coarse meshes of k-points, the list's energies can be several meV off.", "The magnetic order is undecided, since the lowest states are too close to rank with confidence. One of them has a net moment of 0.7 μB per formula unit, and the values are for another. Spins are parallel out to 6.69 Å, and opposed in all of the Nb3–Nb3 pairs at 6.71 Å and in all of the Nb2–Nb3 pairs at 6.87 Å. DFT often gives a metal weak moments that the real one lacks, so this one's may not be real.", "This is the lowest state found from 23 collinear starts. The list's distances and energies, per magnetic atom, are from rougher runs with fewer k-points, on the structure relaxed from parallel spins. With the full k-points, and relaxed only where that promised a gain, this state lies 3.1 meV per magnetic atom below parallel spins. Relaxing this order promised next to no gain, so its structure is the one to which the parallel start relaxed. The list leaves out further states, from +0.8 up. The atoms that count as magnetic here are 2/3 of the Nb."]}}